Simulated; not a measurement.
{"formula": "Gd2NF3", "space_group": "C2/m", "property": "altermagnetism and spin splitting", "method": {"name": "r²SCAN", "program": "dft", "known_error": "Its classing of a given order agreed with a second analysis for all 137 antiferromagnets in our tests, so it is as sure as the calculated order and structure."}, "notes": ["These values belong to the calculated collinear order, which may well not be the real one, and another order would have others.", "The remaining notes are on the crystal's structure and ground state.", "The gap of a halide in r²SCAN is typically 25 to 35% too narrow, by our tests.", "r²SCAN can choose the wrong magnetic order, or give one to a crystal that really has none."], "caution": "The crystal's structure or ground state is in some doubt; see the notes after the results.", "structure": {"cell": {"a": 13.289, "b": 3.89, "c": 6.801, "beta": 99.84}, "sites": [["Gd", "4i", 0.1059, 0, 0.3859], ["Gd", "4i", 0.3775, 0, 0.1476], ["N", "4i", 0.0659, 0, 0.6977], ["F", "4i", 0.2004, 0, 0.0954], ["F", "4i", 0.3137, 0, 0.4699], ["F", "4i", 0.4312, 0, 0.8307]], "relaxed_in": "r²SCAN", "starting_structure": "a guess, made by putting other elements into another crystal's structure, and relaxing or resizing it with learned potentials"}, "values": {"is_altermagnet": false, "largest_spin_moment_within_a_sphere_μB": 6.85}, "ground_state": {"method": "r²SCAN", "program": "dft", "energy_above_hull_meV_per_atom": 0, "magnetic_order": "antiferromagnetic", "kind_of_order_is_decided_in_this_method": false}, "notes_on_the_results": {"notes": ["In the calculated order, spins are opposed in all of the Gd1–Gd1 pairs at 3.44 Å and in all of the Gd1–Gd2 pairs at 3.70 Å. An element's sites are numbered as they come in the structure. The real crystal's pattern can be another.", "It isn't an altermagnet, since a translation takes one spin's atoms to the other's, which makes the two spins' bands the same at every k-point. None of the orders that were searched is one.", "The remaining notes are on the crystal's structure and ground state.", "The magnetic order is undecided, since the lowest states are too close to rank with confidence.", "The gap depends on the order: in r²SCAN and on the same k-points, another state, with a net moment of 7.0 μB per formula unit, has a gap that is 0.09 eV narrower."]}}